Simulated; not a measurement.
{"formula": "RaAc2PtO5", "space_group": "P4/mbm", "property": "phonon spectrum", "method": {"name": "harmonic phonons by finite displacements in r²SCAN", "program": "The DFT code for the forces and phonopy 4.13 for the interpolation, with our own scripts for the force constants and sums", "known_error": "In our tests of r²SCAN on insulators without moments, the highest optical frequency at Γ, without any longitudinal shift, was typically 1.3% from the measured one (91 crystals) and the entropy at 298 K 1.2% (62), with nine in ten within about 6 and 4%, but one soft polar mode was 30% too low."}, "notes": ["The force constants are from frozen waves at 6 distinct wavevectors, on a superlattice that is at least 12 Å across.", "The LO–TO splitting is from Born charges and ε∞ found by perturbation theory with r²SCAN.", "The sums over the modes are given whether or not the crystal survives to each temperature, and leave out anharmonicity and thermal expansion.", "An instability between the calculated wavevectors could be missed, as could a weak one to a uniform strain.", "The Debye temperature is that of a Debye spectrum with the same mean frequency, and can lie far from the usual one, which rests on the sound waves.", "The dispersion's lines are in the reciprocal axes of the conventional cell, and run from Γ up to the wave that doubles the primitive cell. A point with * is interpolated, which is least sure for the lowest branches, and can make a real mode imaginary. At ζ = 0 the longitudinal modes have their shift for that direction.", "The vibrations are calculated without spin–orbit coupling, which can shift them with such heavy atoms.", "The remaining notes are on the crystal's structure and ground state.", "Nearly all the compounds of Ra from which the hull is built are copies of like elements' compounds, so a missing competing phase is likelier than usual.", "In our tests on compounds of Rh, Ir, Pd, Pt or Au with oxygen or a halogen, the gap in r²SCAN was typically 30 to 50% narrower than HSE06's, which may itself be too wide.", "With spin–orbit coupling a gap in r²SCAN is usually too narrow, so it needn't be nearer the real one than the gap without."], "values": {"has_imaginary_modes": false, "highest_frequency_cm-1": 661, "optical_frequencies_at_gamma_cm-1": [58, 58, 60, 60, 60, 68, 73, 82, 88, 88, 91, 91, 115, 115, 116, 124, 133, 141, 141, 149, 151, 178, 178, 179, 197, 206, 206, 219, 221, 221, 249, 251, 278, 278, 310, 311, 319, 323, 323, 334, 346, 376, 376, 526, 531, 586, 586, 605, 605, 652, 661], "frequencies_at_zone_boundary_cm-1": {"Z": [36, 36, 54, 54, 56, 56, 57, 60, 76, 86, 86, 90, 91, 91, 107, 111, 118, 123, 123, 124, 130, 130, 149, 153, 155, 155, 180, 184, 207, 207, 251, 257, 265, 271, 271, 283, 283, 293, 306, 306, 328, 335, 361, 368, 382, 382, 530, 530, 565, 632, 632, 633, 637, 654], "X": [46, 46, 46, 46, 60, 60, 70, 70, 78, 78, 88, 88, 88, 88, 101, 101, 111, 111, 126, 126, 140, 140, 160, 160, 167, 167, 179, 179, 192, 192, 223, 223, 259, 259, 286, 286, 304, 304, 318, 318, 334, 334, 350, 350, 378, 378, 528, 528, 605, 605, 609, 609, 657, 657], "R": [46, 46, 48, 48, 62, 62, 70, 70, 84, 84, 90, 90, 95, 95, 100, 100, 114, 114, 125, 125, 141, 141, 161, 161, 164, 164, 186, 186, 207, 207, 248, 248, 252, 252, 290, 290, 309, 309, 311, 311, 335, 335, 337, 337, 373, 373, 531, 531, 587, 587, 639, 639, 640, 640], "A": [48, 48, 55, 55, 59, 59, 65, 65, 88, 88, 89, 89, 92, 92, 118, 118, 121, 121, 121, 121, 136, 136, 158, 158, 191, 191, 193, 193, 206, 206, 220, 220, 262, 262, 291, 291, 309, 309, 313, 313, 314, 314, 334, 334, 371, 371, 531, 531, 598, 598, 632, 632, 638, 638], "M": [48, 48, 52, 52, 68, 68, 70, 70, 70, 70, 90, 90, 92, 92, 93, 93, 135, 135, 136, 136, 141, 141, 141, 141, 146, 146, 146, 146, 173, 173, 257, 257, 267, 267, 296, 296, 300, 300, 311, 311, 317, 317, 340, 340, 413, 413, 528, 528, 588, 588, 605, 605, 661, 661]}, "dispersion_cm-1": {"(ζ, 0, 0)": {"ζ = 0": [0, 0, 0, 58, 58, 60, 60, 64, 68, 73, 82, 88, 91, 91, 102, 115, 116, 124, 126, 133, 141, 149, 149, 151, 178, 178, 179, 197, 206, 206, 219, 221, 249, 251, 262, 278, 310, 311, 314, 319, 323, 333, 345, 354, 376, 394, 526, 531, 586, 605, 605, 633, 652, 661], "ζ = 1/4*": [24, 27, 44, 54, 60, 63, 63, 63, 75, 75, 83, 86, 90, 90, 98, 107, 111, 128, 130, 130, 133, 148, 153, 154, 172, 176, 177, 188, 193, 206, 211, 230, 254, 261, 262, 290, 304, 313, 313, 319, 329, 331, 344, 353, 375, 390, 526, 530, 593, 605, 605, 626, 654, 659], "ζ = 1/2": [46, 46, 46, 46, 60, 60, 70, 70, 78, 78, 88, 88, 88, 88, 101, 101, 111, 111, 126, 126, 140, 140, 160, 160, 167, 167, 179, 179, 192, 192, 223, 223, 259, 259, 286, 286, 304, 304, 318, 318, 334, 334, 350, 350, 378, 378, 528, 528, 605, 605, 609, 609, 657, 657]}, "(ζ, ζ, 0)": {"ζ = 0": [0, 0, 0, 58, 58, 60, 60, 64, 68, 73, 82, 88, 91, 91, 102, 115, 116, 124, 126, 133, 141, 149, 149, 151, 178, 178, 179, 197, 206, 206, 219, 221, 249, 251, 262, 278, 310, 311, 314, 319, 323, 333, 345, 354, 376, 394, 526, 531, 586, 605, 605, 633, 652, 661], "ζ = 1/4*": [33, 34, 51, 56, 58, 60, 64, 74, 76, 79, 79, 87, 88, 90, 94, 107, 109, 125, 133, 134, 141, 146, 149, 151, 163, 166, 172, 176, 179, 190, 220, 245, 260, 267, 282, 290, 298, 304, 315, 319, 322, 331, 339, 353, 386, 401, 527, 529, 588, 605, 605, 616, 657, 661], "ζ = 1/2": [48, 48, 52, 52, 68, 68, 70, 70, 70, 70, 90, 90, 92, 92, 93, 93, 135, 135, 136, 136, 141, 141, 141, 141, 146, 146, 146, 146, 173, 173, 257, 257, 267, 267, 296, 296, 300, 300, 311, 311, 317, 317, 340, 340, 413, 413, 528, 528, 588, 588, 605, 605, 661, 661]}, "(0, 0, ζ)": {"ζ = 0": [0, 0, 0, 58, 58, 60, 60, 60, 68, 82, 88, 88, 91, 91, 92, 115, 115, 116, 124, 133, 141, 141, 149, 162, 178, 178, 179, 197, 206, 206, 221, 221, 249, 250, 251, 278, 278, 310, 311, 323, 323, 333, 345, 357, 376, 376, 526, 586, 586, 605, 605, 639, 652, 661], "ζ = 1/4*": [29, 29, 51, 51, 57, 60, 60, 60, 63, 86, 87, 87, 93, 93, 94, 116, 116, 117, 118, 125, 137, 137, 151, 162, 171, 171, 179, 190, 195, 195, 250, 252, 252, 254, 260, 281, 281, 302, 316, 316, 321, 331, 354, 362, 379, 379, 542, 552, 552, 625, 625, 638, 649, 654], "ζ = 1/2": [36, 36, 54, 54, 56, 56, 57, 60, 76, 86, 86, 90, 91, 91, 107, 111, 118, 123, 123, 124, 130, 130, 149, 153, 155, 155, 180, 184, 207, 207, 251, 257, 265, 271, 271, 283, 283, 293, 306, 306, 328, 335, 361, 368, 382, 382, 530, 530, 565, 632, 632, 633, 637, 654]}}, "density_of_states": {"bin_width_cm-1": 40, "percent_of_modes": [1, 16, 15, 13, 9, 5, 5, 11, 7, 4, 0, 0, 0, 4, 3, 4, 4]}, "mean_frequency_cm-1": 241, "mean_frequency_by_element_cm-1": {"Ra": 63, "Pt": 148, "Ac": 109, "O": 349}, "debye_temperature_of_the_mean_frequency_K": 463, "widest_gap_cm-1": 113, "branch_groups": [{"branches": 46, "range_cm-1": [0, 413], "kinetic_energy_percent": {"O": 49, "Ac": 26, "Ra": 13, "Pt": 12}}, {"branches": 8, "range_cm-1": [526, 661], "kinetic_energy_percent": {"O": 96}}], "zero_point_energy_meV_per_atom": 44.9, "vibrational_free_energy_meV_per_atom": {"50 K": 44, "100 K": 40, "200 K": 23, "298 K": -4, "600 K": -126, "1000 K": -346}, "vibrational_entropy_J_per_K_mol_atoms": {"50 K": 4.1, "100 K": 10.9, "200 K": 22.1, "298 K": 30.2, "600 K": 46.3, "1000 K": 58.7}, "isochoric_heat_capacity_J_per_K_mol_atoms": {"50 K": 6.9, "100 K": 13.0, "200 K": 19.0, "298 K": 21.6, "600 K": 23.9, "1000 K": 24.6}, "isochoric_specific_heat_at_298_K_J_per_g_K": 0.203, "mean_on_site_force_constant_N_per_m": {"Ra": 65, "Pt": 397, "Ac": 191, "O": 140}, "rms_displacement_along_one_axis_at_298_K_Å": {"Ra": 0.103, "Pt": 0.064, "Ac": 0.071, "O": 0.098}, "rms_displacement_along_one_axis_at_0_K_Å": {"Ra": 0.036, "Pt": 0.028, "Ac": 0.029, "O": 0.062}, "rms_displacement_by_axis_at_298_K_Å": {"Ra": {"c": 0.094, "perpendicular to c": 0.108}, "Pt": {"c": 0.057, "perpendicular to c": 0.068}, "Ac": {"c": 0.078, "perpendicular to c": 0.067}, "O": {"c": 0.092, "perpendicular to c": 0.1}}}, "structure": {"cell": {"a": 7.162, "c": 6.03}, "sites": [["Ra", "2a", 0, 0, 0], ["Pt", "2d", 0, 0.5, 0], ["Ac", "4h", 0.1752, 0.6752, 0.5], ["O", "2b", 0, 0, 0.5], ["O", "8k", 0.3617, 0.8617, 0.2434]], "relaxed_in": "r²SCAN", "starting_structure": "a guess, made by putting other elements into another crystal's structure, with its cell estimated from like compounds, by learned potentials and a fit to DFT's volumes"}, "ground_state": {"method": "r²SCAN", "program": "dft", "energy_above_hull_meV_per_atom": 0, "magnetic_order": "none"}, "notes_on_the_results": {"notes": ["The optical frequencies at Γ are without the shift of the longitudinal modes, which takes none above the highest.", "The zone's boundary is listed only where a wave doubles the cell. The softest mode there has 71% of its kinetic energy on Ra and 25% on Ac. Ra moves furthest."]}, "run_times": {"this_property": ["r²SCAN single point (18 atoms, 64 k-points): 47 s on 4 vCPUs (Intel Xeon).", "r²SCAN single point, 42 runs: from 29 s (18 atoms, 64 k-points) to 4.2 min (36 atoms, 32 k-points) on 16 vCPUs, summing to 59 min.", "r²SCAN DFPT permittivity and Born charges with their ground state (18 atoms, 36 k-points, 96-point k-mesh for the field's response in a reduced basis): 3.4 min on 16 vCPUs (Intel Xeon).", "phonopy, phonon spectrum and thermal properties from given force constants (18 atoms): 2 s on 4 vCPUs (AMD EPYC).", "phonopy, phonon density of states from given force constants (18 atoms): 2 s on 4 vCPUs (AMD EPYC).", "phonopy, phonon dispersion from given force constants (18 atoms): 1 s on 4 vCPUs (AMD EPYC).", "Together these used 17 vCPU-hours."]}}